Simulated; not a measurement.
{"property": "nucleation of a metal on a surface: a small cluster, flat against heaped", "metal": "Bi", "atoms": 4, "substrate": "graphene", "series": ["Bi clusters on graphene, by the number of atoms", "Clusters of 4 atoms on graphene, by the metal", "Clusters of 4 Bi atoms, by the substrate"], "slab": "It's one free-standing layer. Its cell has 50 atoms.", "method": "Plane-wave PAW DFT, with a dipole correction, a 4×4 k-mesh and 0.05 eV of Gaussian smearing, from which the energies are extrapolated to none. r²SCAN+rVV10 (cutoff 450 eV) chose the structures. PBEsol (420 eV) and rev-vdW-DF2 (420 eV) relaxed those again wherever they give a value, with no wider search. Each of these has its own lattice constant. In the DFT code each final energy had a search for lower electronic states with collinear spins, which doesn't try every magnetic order. There is no spin–orbit, zero-point or thermal term, and no vibrations were calculated. The free atom is in each method's lowest state, which needn't be the real atom's.", "search": "The learned potentials PET-MAD-S v1.6.0 and PET-OMat-S v1.0.0 (with D3) and a third one relaxed 450 random, grown and altered starts, and any that split or came within 4.3 Å of its periodic image was dropped. r²SCAN+rVV10 at 450 eV on a 2×2 k-mesh shifted off Γ began to relax 19 of their low structures, and went on with 6, of which 3 had the full settings. A potential also chose some of the relaxations' steps, but every structure here ends on DFT's own forces (at most 0.06 eV/Å, or 0.08 in the other relaxed methods).", "definitions": "A cluster is heaped if an atom sits on top of others, or stands over 1.2 Å above one and clearly further from the slab, so an upright one counts. Any other is called flat, and can be tilted, puckered or even three-dimensional. Either may be a saddle. One under which a bond of the slab has parted counts apart, as reacted. Reactions, alloying and defects weren't searched for. But for their difference, the energies are of the lower of flat and heaped, and a positive binding is a gain.", "known_errors": "This method missed our own marks against measurements. In r²SCAN+rVV10, dimers' binding on metals had a median error of 47% (0.09 eV; always guessing the measured median gives 34%), too strong in 6 of 14, with the right sign in 10 of 11 changes over 0.1 eV. Lone atoms' binding, nearly all on metals, had a median error of 26% (0.53 eV; always guessing the measured median gives 15%), too strong in 21 of 26, with the right sign in 48 of 62 changes over 0.1 eV. Whether the flat cluster of six is the lower gave the observed wetting in 50 of 59 pairs, and wrongly said 'wets' in 9 and 'does not wet' in 0, while guessing that metals alone are wetted gets 50. No nitride, silica or passivated face was among these. A search of twice the effort from another seed, on 25 random pairs of this sort, ended over 0.1 eV lower for 8 of 129 structures and as much higher for 1 (by at most 1.2 eV, or 11% of that one's binding against free atoms). It found 6 forms that the first hadn't, and missed 3. With a denser mesh (and a metal one layer thicker) or a wider sheet, the binding per atom of 12 clusters of four against free atoms moved by at most 0.09 eV (2%). Heaped less flat moved by at most 0.11 eV (10% of its mean size), but for one case whose new search missed the lowest heap, by 2.0 eV.", "energies_eV": {"heaped less flat, for the whole cluster (positive if flat is lower)": {"r²SCAN+rVV10": -1.5, "PBEsol": -1.87, "rev-vdW-DF2": -1.66}, "binding per atom, against lone adatoms": {"r²SCAN+rVV10": 1.91, "PBEsol": 2.39, "rev-vdW-DF2": 2.18}, "binding of the last atom, against a lone adatom": {"r²SCAN+rVV10": 3.29, "PBEsol": 4.01, "rev-vdW-DF2": 3.58}, "binding per atom, against free atoms": {"r²SCAN+rVV10": 2.09, "PBEsol": 2.43, "rev-vdW-DF2": 2.36}, "binding against two clusters, of 2 and 2 atoms": {"r²SCAN+rVV10": 3.18, "PBEsol": 3.39, "rev-vdW-DF2": 2.88}}, "agreement_on_the_sign": {"heaped less flat, for the whole cluster (positive if flat is lower)": "all 3 methods agree", "binding per atom, against lone adatoms": "all 3 methods agree"}, "structures_in_r²SCAN+rVV10": {"surface_cell_ang": [[12.27, 0.0], [6.14, 10.63]], "flat": {"shape": "planar", "raised_atoms": 0, "distances_between_neighbours_ang": [2.93, 2.93, 2.93, 2.93], "each_atom's_nearest_in_the_slab_ang": ["C 3.55", "C 3.55", "C 4.18", "C 4.18"], "heights_over_the_clean_slab's_highest_atom_but_H_ang": [3.51, 3.51, 4.15, 4.15], "largest_move_of_a_slab_atom_but_H_ang": 0.04, "bader_charge_e": 0.07, "atoms'_Hirshfeld_moments_muB": [0.7, 0.7, -0.7, -0.7], "moment_of_the_cell_muB": 0.0, "work_function_eV": 4.4, "binding_within_the_cluster_lifted_off_and_frozen_eV": 6.26, "binding_of_that_frozen_cluster_to_the_slab_eV": 0.61, "distance_to_its_periodic_image_ang": 8.4, "atoms_from_its_middle_ang": ["Bi 1.45 1.42 -0.32", "Bi -1.45 -1.42 -0.32", "Bi 1.41 -1.44 0.32", "Bi -1.41 1.44 0.32"], "nearest_slab_atoms_ang": ["C -1.23 -1.42 -3.87", "C 1.23 1.42 -3.87", "C -2.46 -0.71 -3.86", "C 2.46 0.71 -3.86", "C -1.23 -2.83 -3.85", "C 1.23 2.83 -3.85", "C 0.00 -0.71 -3.87", "C 0.00 0.71 -3.87"]}, "heaped": {"shape": "three-dimensional", "raised_atoms": 1, "distances_between_neighbours_ang": [2.98, 2.98, 2.98, 2.98, 2.98, 2.98], "each_atom's_nearest_in_the_slab_ang": ["C 3.79", "C 3.74", "C 6.17", "C 3.76"], "heights_over_the_clean_slab's_highest_atom_but_H_ang": [3.71, 3.67, 6.12, 3.68], "largest_move_of_a_slab_atom_but_H_ang": 0.05, "bader_charge_e": 0.06, "atoms'_Hirshfeld_moments_muB": [0.0, 0.0, 0.0, 0.0], "moment_of_the_cell_muB": 0.0, "work_function_eV": 4.39, "binding_within_the_cluster_lifted_off_and_frozen_eV": 7.84, "binding_of_that_frozen_cluster_to_the_slab_eV": 0.54, "distance_to_its_periodic_image_ang": 9.5, "atoms_from_its_middle_ang": ["Bi 1.18 -1.26 -0.58", "Bi 0.50 1.64 -0.63", "Bi -0.02 0.02 1.83", "Bi -1.67 -0.40 -0.62"], "nearest_slab_atoms_ang": ["C 0.04 1.42 -4.33", "C -1.19 -0.70 -4.33", "C 1.27 -0.70 -4.33", "C -2.41 0.01 -4.32", "C 1.27 2.13 -4.32", "C 1.27 -2.12 -4.32", "C 0.04 0.01 -4.34", "C -1.19 2.13 -4.32", "C -1.19 -2.12 -4.32", "C 2.49 0.01 -4.32", "C -3.64 -0.70 -4.30", "C -2.41 1.42 -4.31", "C 2.49 1.42 -4.31", "C 0.04 -2.83 -4.31", "C 1.27 3.55 -4.30", "C 2.49 -2.83 -4.30"]}}, "lone_adatom": {"binding_against_the_free_atom_eV": {"r²SCAN+rVV10": 0.18, "PBEsol": 0.04, "rev-vdW-DF2": 0.19}, "in_r²SCAN+rVV10": {"each_atom's_nearest_in_the_slab_ang": ["C 3.87"], "heights_over_the_clean_slab's_highest_atom_but_H_ang": [3.64], "largest_move_of_a_slab_atom_but_H_ang": 0.02, "bader_charge_e": 0.03, "atoms'_Hirshfeld_moments_muB": [2.9], "moment_of_the_cell_muB": 3.0, "work_function_eV": 4.34}}, "free_atom's_unpaired_electrons": {"r²SCAN+rVV10": 3.0, "PBEsol": 3.0, "rev-vdW-DF2": 3.0}, "clean_slab_in_r²SCAN+rVV10": {"work_function_eV": 4.27}, "other_runs": "Those of the lone adatom, the clean slab and the other references are in this pair's record of two atoms, and each smaller cluster's in its own.", "run_times": ["relaxations with a learned potential, and not DFT, 5 runs (54 atoms): 1 to 17 s each on one shared H100.", "search for a cluster's structures on the learned potential PET-MAD-S v1.6.0 (54 atoms): 306 s on 8 vCPUs (AMD EPYC).", "search for a cluster's structures on the learned potential PET-OMat-S v1.0.0 (54 atoms): 334 s on 8 vCPUs (AMD EPYC).", "r²SCAN+rVV10 points of a first look at a cluster, in the DFT code, 7 runs (54 atoms): 55 to 286 s each on 8 vCPUs (AMD EPYC, AMD EPYC 9755, Intel Xeon).", "r²SCAN+rVV10 points of a first look at a cluster (first steps chosen on PET-MAD-S v1.6.0, corrected to them), in the DFT code, 3 runs (54 atoms): 61 to 133 s each on 8 vCPUs (AMD EPYC, AMD EPYC 9755, Intel Xeon).", "r²SCAN+rVV10 points of a first look at a cluster (first steps chosen on PET-OMat-S v1.0.0, corrected to them), in the DFT code, 9 runs (54 atoms): 68 to 306 s each on 8 vCPUs (AMD EPYC, Intel Xeon).", "r²SCAN+rVV10 points that relax a cluster, in the DFT code, 2 runs (54 atoms): 120 to 321 s each on 8 vCPUs (AMD EPYC 9755).", "r²SCAN+rVV10 points that relax a cluster, with the search for lower states, in the DFT code (54 atoms): 295 s on 16 vCPUs (AMD EPYC).", "r²SCAN+rVV10 points that relax a cluster, with the search for lower states (first steps chosen on PET-OMat-S v1.0.0, corrected to them), in the DFT code, 2 runs (54 atoms): 176 to 186 s each on 16 vCPUs (Intel Xeon).", "PBEsol points that relax a cluster, with the search for lower states, in the DFT code (54 atoms): 237 s on 16 vCPUs (AMD EPYC 9755).", "rev-vdW-DF2 points that relax a cluster, with the search for lower states, in the DFT code (54 atoms): 106 s on 16 vCPUs (AMD EPYC).", "r²SCAN+rVV10 single points of a cluster lifted off its slab, with the search for lower states, in the DFT code, 2 runs (4 atoms): 79 to 121 s each on 8 vCPUs (AMD EPYC 9755).", "PBEsol points that relax a cluster, with the search for lower states (first steps chosen on PET-OMat-S v1.0.0, corrected to them), in the DFT code (54 atoms): 59 s on 16 vCPUs (AMD EPYC).", "rev-vdW-DF2 points that relax a cluster, with the search for lower states (first steps chosen on PET-OMat-S v1.0.0, corrected to them), in the DFT code (54 atoms): 88 s on 16 vCPUs (Intel Xeon)."]}